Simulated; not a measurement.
{"reaction": "SiH2ClCH3 + BH3 → SiH3Cl + BH2CH3", "what": "Exchange of ligands in the gas: CH3 on Si changes places with H on the B of BH3.", "about": "One reaction of two uncharged molecules in the gas. The first is a precursor for atomic layer or chemical vapour deposition, a fragment of one or the product of its earlier exchanges, and the other a co-reactant, etchant, by-product or radical that it may meet. Such reactions run where doses overlap, and are only analogues of those on a surface. The reaction was listed by rule, so the same pair may react faster in another way, and its molecules may never have been made. Each is taken as a monomer, though some, such as BH3 and many of Al's, dimerise. Formulas show which atoms are joined, and no multiple bonds.", "method": {"program": "PySCF 2.15.1, in Gaussian basis sets with density fitting. Elements beyond Kr have scalar-relativistic core potentials, and lighter ones no relativity.", "search": "The learned potential OrbMol-v2 searched each molecule's shapes, conformers and spins. It sought the path from random guesses with the bonds half made, and by drawing the free molecules together, and followed each saddle down on both sides. Isomers of one complex are taken to interconvert freely.", "structures": "The lowest few forms of each molecule and the lowest path's saddles were relaxed in ωB97X-D3(BJ), in def2-TZVP with def2-SVP on C and H. So were that path's intermediates, and the reactants' complex and the deepest one where the potential binds them by over 34 kJ/mol, in one whole spin. That functional also gave the harmonic vibrations (by finite differences), the dipoles, the Mayer bond orders and the Hirshfeld charges, whose free atoms are spherical, spin-restricted Hartree–Fock ones.", "energies": "Single points on those structures in def2-TZVPD, with no counterpoise correction. ωB97M-V is the main method, and each molecule has the spin that is lowest in it. Open shells are unrestricted, and so is a singlet saddle, pair's complex or molecule with a partly filled d shell, where ωB97X-D3(BJ) finds that lower. Those states were tested for stability only in that functional, from which the others start. The d⁰ molecules of Cr, Ru and Os were tested too, unless a doubt says otherwise, but are taken as open shells only where all four functionals prefer that by 8 kJ/mol or more, since exact exchange favours it. Other singlet molecules are restricted and untested. r²SCAN has no exact exchange, and usually puts barriers too low. Spin–orbit coupling is left out, but for the levels of free O, OH and halogen atoms, which are from separate first-order PBE0 runs in our DFT code.", "CCSD(T)": "On restricted Hartree–Fock orbitals with a frozen core, in def2-TZVPP, plus MP2's change on going to def2-QZVPP. It isn't extrapolated to a complete basis. Transition metals' outer s and p shells, and the d shells of Ga to Br and In to I, are correlated in these valence bases with no counterpoise correction, which overbinds their saddles and complexes (by up to 26 kJ/mol, or 39%, in a few tests in MP2).", "thermal_terms": "Ideal gases at 1 bar, of rigid rotors with unscaled harmonic vibrations, each in one conformer. The entropy of modes under about 100 cm⁻¹ is damped by Grimme's formula. All the methods share these terms.", "rates": "Transition-state theory from the free reactants over each saddle, with Eckart's tunnelling. That is in series with their meeting, as hard spheres 5 Å across, and with the products' parting, by detailed balance with such a meeting (or for a single product, with its falling apart at kT/h). They're forward rates, in the limit of high pressure, with any complex in a steady state. An error of 10 kJ/mol changes one eightfold at 300 °C. The shared entropies' error can be tenfold too, and isn't in the spread."}, "known_errors": ["Against measurements on small molecules, ωB97M-V missed three of our five marks. Its reaction enthalpies are off by 7 kJ/mol on average (8%) in 27 cases with no transition metal, which passed, and by 20 (24%) in 14 with one, which missed. Its 16 rates of abstraction are off threefold on average, which passed. Its 12 other rates are off twentyfold, and their changes between like cases by 106%, which missed. The worst are its only two of transition metals: Ti(NMe2)4 with NH3 is ten million times too slow, for no known reason, and Fe(CO)4 with H2, which changes spin, 20,000 times too fast. Its 20 activation energies are off by 7 kJ/mol (42%), which missed. In that order CCSD(T), which lacks that Ti case, is off by 6%, 16%, elevenfold, eightfold and 21%. Four more cases have no calculated rate. Nearly all the rates are of silanes and germanes, and none is of Mo, W, Ru, Rh or Ir, nor of an exchange between centres, a silylation, an addition to an oxo or a transfer of O.", "In 47 random cases with a rate, most of them small, a separate search from other random starts gave one over ten times higher in 1 (2%), by 300,000 times, and over ten times lower in 2.", "DFT refines only the potential's lowest saddle for a stage, unless that fails. "], "molecules": {"SiH2ClCH3": {"spin": "singlet", "reacting_bonds": ["Si–C 1.86 Å, order 1.13"], "charges_e": ["Si +0.35"], "dipole_D": 1.95, "symmetry_number": 1}, "BH3": {"spin": "singlet", "reacting_bonds": ["B–H 1.20 Å, order 0.98"], "charges_e": ["B +0.18"], "dipole_D": 0.0, "symmetry_number": 6}, "SiH3Cl": {"spin": "singlet", "reacting_bonds": ["Si–H 1.48 Å, order 0.95"], "charges_e": ["Si +0.34"], "dipole_D": 1.34, "symmetry_number": 3}, "BH2CH3": {"spin": "singlet", "reacting_bonds": ["B–C 1.56 Å, order 1.16"], "charges_e": ["B +0.18"], "dipole_D": 0.71, "symmetry_number": 1}}, "reaction_enthalpy_at_298_K_kJ_mol": {"ωB97M-V": -3.7, "PW6B95-D3(BJ)": -5.9, "PBE0-D3(BJ)": -6.1, "r²SCAN-D4": -6.1, "CCSD(T)": -1.9, "range": "4.2 kJ/mol, of values near zero", "signs": "too near zero to tell"}, "of_which_zero_point_kJ_mol": 1.2, "reaction_entropy_at_298_K_J_mol_K": 12.5, "ωB97M-V_reaction_free_energy_at_1_bar_kJ_mol": {"100 °C": -8.3, "200 °C": -9.4, "300 °C": -10.5, "400 °C": -11.5}, "paths": [{"whole_spin": "singlet", "tries": 192, "path": "The lowest found. A lower one may exist.", "stages": [{"saddle_between": "the reactants' complex and the products' complex, by descents in DFT", "imaginary_mode_cm-1": "238i", "enthalpy_over_the_free_reactants_at_298_K_kJ_mol": {"ωB97M-V": 53.7, "PW6B95-D3(BJ)": 39.9, "PBE0-D3(BJ)": 30.6, "r²SCAN-D4": 35.7, "CCSD(T)": 61.7, "range": "31.1 kJ/mol, 70% of their mean size", "signs": "agree"}, "of_which_zero_point_kJ_mol": 19.3, "entropy_at_298_K_J_mol_K": -158.2, "parting": ["Si–C 2.26 Å, order 0.40", "B–H 1.26 Å, order 0.48"], "forming": ["Si–H 1.66 Å, order 0.45", "B–C 1.71 Å, order 0.78"], "other_bonds_between_the_two": ["Si–B 2.17 Å, order 0.38"], "charge_on_the_first_reactants_atoms_e": 0.17, "structure_Å": "C 0.00 0.00 0.00; H -0.48 -0.57 0.80; H -0.58 0.91 -0.21; H -0.09 -0.60 -0.92; Si 1.12 1.38 1.40; H 1.19 2.63 0.64; H 2.03 1.28 2.56; Cl -0.66 1.48 2.49; B 1.70 -0.04 -0.13; H 2.41 0.67 0.63; H 2.07 -1.15 0.16; H 2.00 0.40 -1.20"}], "lowest_complexes_found": [{"what": "the reactants' complex", "enthalpy_over_the_free_reactants_at_298_K_kJ_mol": {"ωB97M-V": -56.2, "PW6B95-D3(BJ)": -67.7, "PBE0-D3(BJ)": -77.9, "r²SCAN-D4": -75.3, "range": "21.7 kJ/mol, 31% of their mean size", "signs": "agree"}, "entropy_at_298_K_J_mol_K": -137.6, "parting": ["Si–C 1.85 Å, order 1.17", "B–H 1.23 Å, order 0.64"], "forming": ["Si–H 1.88 Å, order 0.30", "B–C 3.16 Å, order 0.00"], "other_bonds_between_the_two": ["Si–B 2.15 Å, order 0.37", "H–B 1.29 Å, order 0.45"], "charge_on_the_first_reactants_atoms_e": 0.17}]}], "rates": {"°C": [100, 200, 300, 400], "log10_rate_constant_cm3_per_molecule_and_s": {"ωB97M-V": [-22.2, -20.5, -19.3, -18.5], "PW6B95-D3(BJ)": [-20.3, -18.9, -18.1, -17.4], "PBE0-D3(BJ)": [-19.0, -17.9, -17.2, -16.7], "r²SCAN-D4": [-19.7, -18.5, -17.7, -17.1], "CCSD(T)": [-23.3, -21.3, -20.0, -19.1], "range": [4.3, 3.4, 2.8, 2.4]}, "ωB97M-V_log10_chance_per_collision": [-13.0, -11.3, -10.2, -9.4], "ωB97M-V_limited_at_300_°C_by": "a saddle", "ωB97M-V_tunnelling_factor_at_the_highest_saddle": [1.0, 1.0, 1.0, 1.0]}, "run_times": ["search over shapes, conformers and spins, with the learned potential OrbMol-v2, 4 runs (4 to 8 atoms): 12 to 16 s each on 4 vCPUs (AMD EPYC, Intel Xeon).", "ωB97X-D3(BJ) relaxations and vibrations, and single points in four functionals, in PySCF, 4 runs (4 to 8 atoms): 14 to 70 s each on 4 vCPUs (AMD EPYC, Intel Xeon).", "search for a reaction's path, with the learned potential OrbMol-v2, 2 runs (12 atoms): 233 to 442 s each on 16 vCPUs (AMD EPYC).", "ωB97X-D3(BJ) saddle search and vibrations, and single points in four functionals, in PySCF (12 atoms): 875 s on 8 vCPUs (AMD EPYC).", "ωB97X-D3(BJ) relaxation of a complex, its vibrations, and single points in four functionals, in PySCF (12 atoms): 253 s on 8 vCPUs (AMD EPYC).", "CCSD(T) in a triple-zeta basis, and MP2 in that and a quadruple-zeta one, in PySCF (12 atoms): 264 s on 8 vCPUs (AMD EPYC).", "CCSD(T) in a triple-zeta basis, and MP2 in that and a quadruple-zeta one, in PySCF, 4 runs (4 to 8 atoms): 5 to 145 s each on 4 vCPUs (AMD EPYC)."]}